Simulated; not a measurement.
{"series": "The slip by 1/6[1 1 -2] on (1 1 1) in fcc Au, by biaxial strain", "what_changes": "the biaxial strain", "about": "These values are gathered from the members' own records, and the series may have further members that aren't given here. A pair of members is compared in the methods that have both. The methods disagree on it if two put it in opposite orders, each by more than any stated margin, and it's otherwise too close to tell if one is within that margin. Signs are counted likewise. A percentage is null where the mean size is within the margin. Agreement between methods doesn't show that they're right.", "quantities": [{"quantity": "the highest energy on the straight path, in mJ/m²", "methods_and_checks": [{"for": ["−2% of biaxial strain", "+2% of biaxial strain"], "about": "r²SCAN relaxed a member in the DFT code, with plane waves and PAW, and any other functional is a single point on that structure, scaled to its own volume but for HSE06 and TASK. The strain lies in the fault's plane, and the crystal is free along the normal. The energy of slip hasn't been checked against measurements. The effect of strain or of carriers hasn't been checked against measurements."}, {"for": ["none"], "about": "r²SCAN relaxed a member in the DFT code, with plane waves and PAW, and any other functional is a single point on that structure, scaled to its own volume but for HSE06 and TASK. The energy of slip hasn't been checked against measurements."}], "members": [{"member": "−2% of biaxial strain", "r2SCAN": 36.4, "PBEsol": 46.3, "RPBE": 34.0, "LDA": 42.1}, {"member": "none", "r2SCAN": 76.1, "PBEsol": 91.4, "RPBE": 66.1, "LDA": 92.7}, {"member": "+2% of biaxial strain", "r2SCAN": 128.0, "PBEsol": 149.0, "RPBE": 106.0, "LDA": 158.0}], "agreement": {"margin": 5.0, "all methods": {"on_each_member's_sign": {"agree": 3, "disagree": 0}, "on_each_pair's_order": {"agree": 3, "disagree": 0}}, "PBEsol against r2SCAN": {"on_each_member's_sign": {"agree": 3, "disagree": 0}, "on_each_pair's_order": {"agree": 3, "disagree": 0}, "mean_difference": 15.4, "mean_absolute_difference_as_percent_of_the_mean_size": 19.2, "mean_absolute_difference_in_changes_between_members_as_percent_of_their_mean_size": 12.1}, "RPBE against r2SCAN": {"on_each_member's_sign": {"agree": 3, "disagree": 0}, "on_each_pair's_order": {"agree": 3, "disagree": 0}, "mean_difference": -11.5, "mean_absolute_difference_as_percent_of_the_mean_size": 14.3, "mean_absolute_difference_in_changes_between_members_as_percent_of_their_mean_size": 21.4}, "LDA against r2SCAN": {"on_each_member's_sign": {"agree": 3, "disagree": 0}, "on_each_pair's_order": {"agree": 3, "disagree": 0}, "mean_difference": 17.4, "mean_absolute_difference_as_percent_of_the_mean_size": 21.7, "mean_absolute_difference_in_changes_between_members_as_percent_of_their_mean_size": 26.5}}}]}